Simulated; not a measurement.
{"formula": "Fr3BiO4", "space_group": "P-1", "property": "orbital make-up of the electronic states", "method": {"name": "r²SCAN+rVV10, with Löwdin's projections of the states", "program": "our DFT code", "known_error": "In our tests on 61 crystals, our DFT code and VASP agreed within 0.05 eV on a centre and 1 point on a share nine times in ten, but another choice of orbitals often changes a share by 10 to 60% of itself, and typically moves a centre by 0.1 eV, or by 0.3 for an early metal's d and 0.7 for a metal's p."}, "notes": ["Our DFT code projects the states on free atoms' orbitals, made orthogonal by Löwdin's method, and our own script averages over energy, so counts and shares are approximate.", "A shell's centre is the mean energy of the middle 80% of its filled states, over all its element's atoms, and its marks are the means around their 10% and 90% points. Its count includes its share of the bonds, so a formally empty shell has one too.", "What a shell has below the lowest energy that is counted, as in the 2s bands of N, O and F, is left out, so its count can be short.", "Energies are from the valence-band top, and states are counted down to −12 eV, or −17 for Bi 6s. A shell may have gaps between its marks, so its centre is a mean and needn't be a level. Weight in a distant band can pull a mark far out, and the centre too.", "The shares of the highest filled and the lowest empty state are means over any states that are degenerate with them. Those within 0.3 eV can differ, since a flatter band nearby can outweigh that state.", "These states are calculated without spin–orbit coupling, which would split Bi 6p.", "The remaining notes are on the crystal's structure and ground state.", "Nearly all the compounds of Fr from which the hull is built are copies of like elements' compounds, so a missing competing phase is likelier than usual.", "The gap in r²SCAN+rVV10 is typically 20 to 30% too narrow, by our tests."], "caution": "Some of these results are doubtful; see the notes after them.", "values": {"filled_shells": {"Bi 6s": {"electrons_per_atom": 1.0, "centre_eV": -8.17, "lower_mark_eV": -8.6, "upper_mark_eV": -6.8}, "Bi 6p": {"electrons_per_atom": 1.2, "centre_eV": -2.91, "lower_mark_eV": -4.9, "upper_mark_eV": -1.9}, "O 2p": {"electrons_per_atom": 5.1, "centre_eV": -1.11, "lower_mark_eV": -4.0, "upper_mark_eV": -0.2}}, "shares_within_0.3_eV_of_the_valence_band_top_percent": {"O 2p": 94, "the rest": 6}, "shares_within_0.3_eV_of_the_conduction_band_bottom_percent": {"O 2p": 45, "Bi 6s": 13, "Bi 6p": 1, "the rest": 41}, "shares_of_the_highest_filled_state_percent": {"O 2p": 95, "the rest": 5}, "shares_of_the_lowest_empty_state_percent": {"O 2p": 39, "Bi 6s": 11, "Bi 6p": 1, "the rest": 50}}, "structure": {"cell": {"a": 6.855, "b": 7.598, "c": 8.91, "alpha": 114.5, "beta": 89.3, "gamma": 107.29}, "sites": [["Fr", "2i", 0.1663, 0.2465, 0.4134], ["Fr", "2i", 0.1793, 0.3089, 0.9232], ["Fr", "2i", 0.33, 0.7651, 0.8027], ["Bi", "2i", 0.3536, 0.7745, 0.3397], ["O", "2i", 0.0619, 0.5789, 0.3061], ["O", "2i", 0.3164, 0.8423, 0.1478], ["O", "2i", 0.3272, 0.988, 0.5763], ["O", "2i", 0.5048, 0.4389, 0.7081]], "relaxed_in": "r²SCAN+rVV10", "starting_structure": "a guess, made by putting other elements into another crystal's structure, with its cell estimated from like compounds, by learned potentials and a fit to DFT's volumes"}, "ground_state": {"method": "r²SCAN+rVV10", "program": "our DFT code", "energy_above_hull_meV_per_atom": 0, "magnetic_order": "none"}, "notes_on_the_results": {"notes": ["The rest of the states lies in shells that aren't named, such as most elements' outer s, or in no orbital, as between the atoms. At the conduction-band bottom it is so large that the named shells are a poor description. Most metals' empty p shells aren't projected on, so their neighbours' counts and shares take in part of that weight.", "The remaining notes are on the crystal's structure and ground state.", "The crystal's relaxation moved far from the starting structure."]}, "run_times": {"this_property": ["Our DFT code, r²SCAN+rVV10 single point with density of states (16 atoms, 48 k-points, 567-point k-mesh for the density of states): 2.8 min on 16 vCPUs (Intel Xeon)."]}}